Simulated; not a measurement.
{"formula": "ZrMnIn5", "space_group": "P4/mmm", "property": "altermagnetism and spin splitting", "method": {"name": "r²SCAN", "program": "dft", "known_error": "Its classing of a given order agreed with a second analysis for all 137 antiferromagnets in our tests, so it is as sure as the calculated order and structure."}, "notes": ["In the calculated order, spins are opposed in all of the Mn–Mn pairs at 4.53 Å and in none at 6.40 Å. The real crystal's pattern can be another.", "The remaining notes are on the crystal's structure and ground state.", "r²SCAN can give a metal moments that are too large, or that the real one lacks, and can choose the wrong order."], "structure": {"cell": {"a": 4.526, "c": 7.574}, "sites": [["Zr", "1a", 0, 0, 0], ["Mn", "1b", 0, 0, 0.5], ["In", "1c", 0.5, 0.5, 0], ["In", "4i", 0, 0.5, 0.2947]], "relaxed_in": "r²SCAN", "starting_structure": "a guess, made by putting other elements into a known structure and scaling its cell"}, "values": {"is_altermagnet": false, "largest_spin_moment_within_a_sphere_μB": 3.42}, "ground_state": {"method": "r²SCAN", "program": "dft", "energy_above_hull_meV_per_atom": 46, "magnetic_order": "antiferromagnetic"}, "notes_on_the_results": {"notes": ["It isn't an altermagnet, since a translation takes one spin's atoms to the other's, which makes the two spins' bands the same at every k-point. None of the orders that were searched is one."]}}